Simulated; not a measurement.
{"material": "amorphous Si₅₅Ta₂₅Sc₂₀ oxynitride with 29% N", "family": "silicate, aluminate and oxynitride glasses", "design": {"Al": 0, "Mg": 0, "Sr": 0, "La": 0, "Y": 0, "Sc": 20, "Ta": 25, "Ti": 0, "nitrogen": 29}, "nominal_atomic_percent": {"Si": 19.87, "Ta": 9.03, "Sc": 7.22, "O": 45.35, "N": 18.52}, "method": "One small cell of this glass, which a learned potential quenched from the melt. r²SCAN in the DFT code relaxed the atoms without spin, in a cell whose volume the potential had set, and HSE06 was run on the result. A gap lies between a cell's highest filled and lowest empty levels at Γ, so tail and defect states count. The formation energy is from the elements' crystals and O₂ and N₂ molecules, with no correction. The quench is many orders of magnitude faster than any real melt's, and the glass has no hydrogen or pores, so a deposited film may be denser or lighter. This composition may crystallise, unmix or lose nitrogen when it is really melted.", "check_against_measurements": "None of these values has been checked against measurements.", "atoms_in_the_cell": {"N": 15, "O": 36, "Sc": 6, "Si": 16, "Ta": 7}, "shows_crystalline_order": false, "formation_energy_ev_per_atom": -2.461, "r2scan_gap_ev": 2.741, "hse06_gap_ev": 3.669, "relaxation": {"converged": true, "steps": 8, "energy_change_ev": -0.261, "largest_force_left_ev_per_angstrom": 0.05}, "structure_from_the_learned_potential": {"cubic_cell_side_angstrom": 10.244, "positions_angstrom": {"N": [[10.236, 5.761, 6.562], [8.287, 0.736, 7.282], [1.673, 2.306, 1.994], [5.214, 8.839, 9.394], [7.402, 1.236, 1.018], [9.14, 2.945, 2.292], [3.435, 4.346, 1.603], [0.769, 5.366, 0.531], [4.264, 1.209, 0.861], [10.129, 2.966, 7.05], [6.246, 8.623, 1.5], [6.482, 9.325, 6.949], [1.289, 4.638, 3.631], [6.982, 4.036, 0.628], [5.478, 6.162, 0.342]], "O": [[5.976, 1.192, 8.787], [6.346, 3.126, 2.879], [3.515, 7.957, 1.05], [9.9, 0.443, 1.793], [5.057, 0.403, 3.682], [0.884, 8.039, 1.195], [7.993, 4.454, 5.958], [9.627, 1.404, 9.501], [9.14, 8.276, 6.969], [7.021, 7.02, 8.492], [5.545, 4.479, 8.131], [5.66, 5.788, 3.172], [0.773, 0.618, 7.25], [2.008, 10.237, 0.397], [3.073, 3.246, 6.657], [4.713, 7.203, 7.272], [0.62, 7.511, 4.082], [6.9, 7.253, 5.074], [8.525, 4.73, 8.48], [8.3, 9.619, 4.88], [8.774, 6.867, 0.761], [0.367, 1.193, 4.125], [2.93, 10.238, 5.376], [8.418, 8.549, 2.724], [3.344, 2.853, 4.023], [5.345, 4.449, 5.424], [8.332, 5.496, 3.431], [5.861, 1.7, 6.203], [2.289, 2.595, 9.742], [1.489, 7.842, 6.648], [0.261, 7.294, 8.941], [8.522, 9.294, 0.072], [3.026, 6.019, 5.656], [4.351, 8.349, 4.348], [2.462, 9.553, 2.856], [3.025, 5.23, 8.623]], "Sc": [[1.569, 1.813, 5.957], [9.832, 4.889, 2.332], [5.202, 2.375, 4.505], [9.984, 9.349, 3.687], [6.517, 8.846, 3.866], [3.377, 8.159, 6.156]], "Si": [[8.896, 0.6, 0.455], [6.564, 0.823, 7.326], [2.6, 1.493, 0.713], [0.137, 6.916, 0.243], [0.125, 7.319, 7.348], [9.249, 4.386, 7.021], [9.748, 1.479, 7.815], [2.461, 3.577, 2.891], [0.135, 1.827, 2.627], [5.066, 7.808, 0.508], [7.539, 2.797, 1.72], [5.885, 8.099, 8.003], [8.179, 9.459, 6.493], [7.935, 8.26, 1.223], [2.25, 8.932, 1.333], [3.675, 9.814, 3.981]], "Ta": [[1.213, 6.027, 5.002], [6.82, 5.223, 9.238], [2.333, 4.439, 10.159], [5.73, 0.325, 0.237], [5.384, 4.76, 1.691], [4.027, 4.761, 6.893], [6.956, 5.483, 4.688]]}}, "structure_relaxed_by_dft": {"cubic_cell_side_angstrom": 10.244, "positions_angstrom": {"N": [[0.024, 5.752, 6.564], [8.289, 0.724, 7.279], [1.653, 2.323, 1.971], [5.226, 8.855, 9.41], [7.392, 1.261, 1.03], [9.135, 2.942, 2.319], [3.426, 4.329, 1.597], [0.748, 5.35, 0.522], [4.271, 1.217, 0.886], [10.14, 2.95, 7.056], [6.241, 8.56, 1.542], [6.46, 9.325, 6.961], [1.267, 4.624, 3.641], [6.987, 4.071, 0.668], [5.435, 6.154, 0.305]], "O": [[5.958, 1.208, 8.777], [6.356, 3.146, 2.932], [3.516, 7.961, 1.042], [9.891, 0.443, 1.796], [5.075, 0.38, 3.683], [0.907, 8.035, 1.179], [7.996, 4.489, 5.982], [9.619, 1.387, 9.488], [9.132, 8.257, 6.948], [6.986, 6.992, 8.47], [5.594, 4.464, 8.125], [5.692, 5.822, 3.156], [0.763, 0.592, 7.228], [2.01, 10.24, 0.378], [3.098, 3.297, 6.65], [4.679, 7.201, 7.278], [0.636, 7.553, 4.106], [6.898, 7.219, 5.117], [8.552, 4.715, 8.486], [8.249, 9.611, 4.891], [8.783, 6.884, 0.759], [0.358, 1.167, 4.124], [2.928, 10.238, 5.355], [8.428, 8.554, 2.731], [3.342, 2.831, 4.013], [5.337, 4.477, 5.431], [8.409, 5.54, 3.466], [5.895, 1.707, 6.179], [2.301, 2.577, 9.713], [1.488, 7.856, 6.641], [0.254, 7.326, 8.937], [8.47, 9.321, 0.086], [3.005, 6.016, 5.649], [4.356, 8.344, 4.356], [2.503, 9.565, 2.834], [3.048, 5.201, 8.666]], "Sc": [[1.554, 1.782, 5.94], [9.807, 4.861, 2.304], [5.212, 2.347, 4.49], [9.93, 9.351, 3.745], [6.491, 8.8, 3.85], [3.368, 8.16, 6.149]], "Si": [[8.884, 0.614, 0.46], [6.562, 0.829, 7.324], [2.599, 1.498, 0.694], [0.146, 6.913, 0.231], [0.138, 7.32, 7.332], [9.268, 4.38, 7.023], [9.746, 1.471, 7.805], [2.461, 3.571, 2.89], [0.13, 1.813, 2.624], [5.06, 7.813, 0.511], [7.518, 2.814, 1.754], [5.856, 8.101, 8.012], [8.147, 9.439, 6.516], [7.929, 8.266, 1.23], [2.264, 8.943, 1.324], [3.691, 9.804, 3.982]], "Ta": [[1.197, 6.029, 4.991], [6.86, 5.212, 9.217], [2.329, 4.424, 10.164], [5.741, 0.367, 0.215], [5.389, 4.816, 1.674], [4.063, 4.788, 6.864], [6.997, 5.474, 4.681]]}}, "run_times": ["a learned potential's quench at 7 K/ps in LAMMPS, 4 melts to a run, 4 runs (399 to 401 atoms): 3,858 to 4,251 s each on 4 vCPUs (AMD EPYC).", "a learned potential's quench of 6 small cells in LAMMPS (80 atoms): 247 s on 4 vCPUs (AMD EPYC).", "r²SCAN relaxation, 6 runs (80 to 81 atoms): 57 to 161 s each on 16 vCPUs (AMD EPYC).", "r²SCAN single point, 6 runs (80 to 81 atoms): 6 to 12 s each on 16 vCPUs (AMD EPYC).", "HSE06 single point, 6 runs (80 to 81 atoms): 14 to 24 s each on 16 vCPUs (AMD EPYC)."]}